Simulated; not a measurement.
{"formula": "K4Sr2SiP4", "space_group": "Cc", "property": "effective masses", "method": {"name": "r²SCAN+rVV10 without spin–orbit coupling or phonons, as the bare bands' conductivity masses, averaged over each edge's carriers at 300 K", "program": "The DFT code and BoltzTraP2 26.3.1", "known_error": "We have no test on bands as narrow as its holes', whose masses depend strongly on the functional, and whose real carriers often hop as small polarons, while in our tests the electrons' masses of 12 semiconductors were 8% off HSE06's."}, "notes": ["A carrier's mass is the harmonic mean over directions.", "The distance to the next band is the least at one k-point, among the states within 0.1 eV of the edge.", "A density-of-states mass gives the effective density of states at 300 K, and can lie under the conductivity mass where a band isn't parabolic."], "caution": "The crystal's structure or ground state is in some doubt; see the notes after the results.", "structure": {"cell": {"a": 9.936, "b": 16.961, "c": 7.436, "beta": 93.21}, "sites": [["K", "4a", 0, 0.0703, 0], ["K", "4a", 0.0806, 0.2369, 0.7204], ["K", "4a", 0.0968, 0.4283, 0.5601], ["K", "4a", 0.3001, 0.3553, 0.0248], ["Sr", "4a", 0.0064, 0.2632, 0.2217], ["Sr", "4a", 0.2929, 0.0245, 0.7185], ["Si", "4a", 0.2971, 0.1648, 0.332], ["P", "4a", 0.1047, 0.0994, 0.4122], ["P", "4a", 0.2918, 0.2923, 0.43], ["P", "4a", 0.3005, 0.1589, 0.0204], ["P", "4a", 0.4832, 0.0984, 0.4566]], "relaxed_in": "r²SCAN+rVV10", "starting_structure": "a guess, made by putting other elements into another crystal's structure, and relaxing or resizing it with learned potentials"}, "values": {"electron_mass_mₑ": 0.38, "electron_masses_by_direction_mₑ": {"at 4° from the normal to the bc plane": 0.3, "along b": 0.36, "at 4° from c": 0.56}, "electron_density_of_states_mass_mₑ": 0.36, "effective_density_of_conduction_states_at_300_K_per_cm3": 5.4e+18, "conduction_bottom_at": "Γ", "distance_to_the_next_conduction_band_eV": 1.01, "hole_mass_mₑ": 3.7, "hole_masses_by_direction_mₑ": {"along b": 2.8, "at 7° from c": 3.5, "at 7° from the normal to the bc plane": 5.6}, "hole_density_of_states_mass_mₑ": 3.0, "effective_density_of_valence_states_at_300_K_per_cm3": 1.3e+20, "valence_top_at": "Γ", "distance_to_the_next_valence_band_eV": 0.01}, "ground_state": {"method": "r²SCAN+rVV10", "program": "dft", "energy_above_hull_meV_per_atom": 0, "magnetic_order": "none"}, "notes_on_the_results": {"notes": ["The remaining notes are on the crystal's structure and ground state.", "At its size, the gap in r²SCAN+rVV10 is typically 20 to 40% too narrow, by our tests, and can be under half the real one."]}, "run_times": {"this_property": ["r²SCAN+rVV10 single point with band energies, 6 runs (22 atoms, 45 k-points): from 27 s (bands at 32 k-points) to 4.9 min (bands at 320 k-points) on 16 vCPUs (Intel Xeon), summing to 11 min.", "BoltzTraP2, band interpolation and Boltzmann transport (22 atoms, 10 bands, 318 irreducible k-points): 15 s on 4 vCPUs (Intel Xeon).", "Together these used 2.9 vCPU-hours."]}}